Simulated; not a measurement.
{"material": "amorphous Si₅₈Ta₃₂Mg₁₀ oxide", "family": "silicate, aluminate and oxynitride glasses", "design": {"Al": 0, "Mg": 10, "Sr": 0, "La": 0, "Y": 0, "Sc": 0, "Ta": 32, "Ti": 0, "nitrogen": 0}, "nominal_atomic_percent": {"Si": 18.95, "Ta": 10.46, "Mg": 3.27, "O": 67.32}, "method": "One small cell of this glass, which a learned potential quenched from the melt. r²SCAN in the DFT code relaxed the atoms without spin, in a cell whose volume the potential had set, and HSE06 was run on the result. A gap lies between a cell's highest filled and lowest empty levels at Γ, so tail and defect states count. The formation energy is from the elements' crystals and O₂ and N₂ molecules, with no correction. The quench is many orders of magnitude faster than any real melt's, and the glass has no hydrogen or pores, so a deposited film may be denser or lighter. This composition may crystallise or unmix when it is really melted.", "check_against_measurements": "None of these values has been checked against measurements.", "atoms_in_the_cell": {"Mg": 3, "O": 53, "Si": 15, "Ta": 8}, "shows_crystalline_order": false, "formation_energy_ev_per_atom": -2.927, "r2scan_gap_ev": 4.201, "hse06_gap_ev": 5.38, "relaxation": {"converged": true, "steps": 10, "energy_change_ev": -0.277, "largest_force_left_ev_per_angstrom": 0.054}, "structure_from_the_learned_potential": {"cubic_cell_side_angstrom": 10.607, "positions_angstrom": {"Mg": [[5.325, 10.532, 6.973], [3.117, 9.726, 5.264], [8.744, 10.243, 9.013]], "O": [[3.978, 2.991, 1.339], [6.088, 6.639, 0.119], [0.449, 2.476, 0.888], [7.157, 0.903, 9.047], [5.716, 2.951, 9.857], [4.679, 10.477, 8.812], [1.508, 8.799, 10.034], [4.224, 0.794, 5.486], [1.052, 1.317, 7.91], [9.959, 3.581, 9.021], [6.015, 5.175, 3.434], [6.986, 9.56, 6.434], [10.241, 0.494, 3.345], [8.22, 5.615, 9.036], [0.007, 3.078, 3.902], [7.584, 3.3, 8.005], [10.576, 9.558, 1.391], [10.053, 5.521, 4.466], [5.282, 7.415, 4.514], [6.202, 7.616, 8.352], [9.88, 4.937, 1.963], [0.962, 1.019, 5.446], [8.827, 8.303, 8.356], [1.784, 9.277, 3.906], [4.378, 6.796, 2.092], [4.787, 8.86, 0.559], [0.802, 6.364, 0.251], [1.645, 7.009, 8.342], [2.288, 2.769, 9.896], [2.185, 0.336, 0.636], [4.629, 5.921, 6.791], [3.665, 3.427, 5.985], [5.841, 2.787, 4.568], [9.438, 8.892, 4.714], [4.385, 8.876, 6.518], [2.407, 7.171, 5.874], [10.558, 7.352, 2.608], [5.554, 0.944, 0.9], [5.57, 2.019, 7.198], [1.441, 9.42, 6.84], [6.498, 3.13, 1.91], [2.029, 1.761, 3.122], [10.446, 0.361, 9.897], [9.63, 10.415, 7.075], [10.49, 7.179, 6.478], [3.506, 5.452, 4.078], [1.264, 4.873, 6.321], [3.36, 6.847, 10.303], [8.174, 3.786, 3.733], [7.563, 7.062, 6.052], [7.424, 9.247, 10.285], [9.308, 4.786, 6.811], [8.879, 7.04, 0.563]], "Si": [[6.608, 3.691, 3.439], [6.472, 2.3, 8.552], [5.462, 2.569, 0.827], [4.664, 7.239, 0.586], [4.835, 6.253, 3.514], [0.556, 0.248, 6.813], [10.43, 5.567, 6.007], [0.881, 10.04, 0.198], [9.666, 4.31, 3.455], [0.615, 1.598, 3.953], [10.167, 6.428, 1.336], [4.785, 2.281, 5.721], [1.832, 7.218, 9.943], [8.753, 4.35, 8.234], [1.379, 7.761, 6.942]], "Ta": [[7.615, 7.276, 9.704], [8.595, 8.609, 6.41], [5.74, 10.187, 10.229], [3.094, 5.266, 5.883], [0.551, 2.247, 9.514], [2.277, 2.116, 1.258], [0.096, 9.158, 3.279], [5.67, 7.521, 6.496]]}}, "structure_relaxed_by_dft": {"cubic_cell_side_angstrom": 10.607, "positions_angstrom": {"Mg": [[5.33, 10.538, 6.976], [3.088, 9.77, 5.274], [8.736, 10.216, 9.067]], "O": [[3.952, 3.172, 1.265], [6.042, 6.675, 0.146], [0.595, 2.555, 0.895], [7.107, 0.848, 9.129], [5.78, 3.008, 9.829], [4.683, 10.382, 8.793], [1.528, 8.869, 10.021], [4.236, 0.834, 5.536], [0.985, 1.36, 7.845], [10.201, 3.749, 9.07], [5.976, 5.118, 3.252], [6.966, 9.521, 6.465], [10.317, 0.516, 3.197], [8.177, 5.548, 9.091], [10.597, 3.091, 3.885], [7.842, 3.131, 8.137], [10.49, 9.45, 1.35], [9.968, 5.506, 4.488], [5.329, 7.305, 4.512], [6.219, 7.529, 8.305], [9.877, 4.949, 1.965], [0.896, 0.993, 5.405], [8.775, 8.276, 8.37], [1.773, 9.301, 3.885], [4.28, 6.802, 2.095], [4.723, 8.879, 0.59], [0.8, 6.419, 0.267], [1.612, 7.053, 8.344], [2.413, 2.544, 9.818], [2.145, 0.289, 0.808], [4.592, 5.949, 6.791], [3.716, 3.454, 6.056], [5.818, 2.801, 4.552], [9.47, 8.983, 4.755], [4.406, 8.886, 6.458], [2.412, 7.177, 5.861], [10.587, 7.343, 2.651], [5.285, 1.001, 0.822], [5.695, 2.041, 7.197], [1.422, 9.429, 6.795], [6.492, 3.003, 1.882], [2.071, 1.843, 3.155], [10.488, 0.428, 9.95], [9.604, 10.398, 7.144], [10.489, 7.175, 6.458], [3.514, 5.396, 4.079], [1.251, 4.871, 6.286], [3.333, 6.866, 10.279], [8.147, 3.756, 3.692], [7.6, 7.068, 6.025], [7.357, 9.198, 10.288], [9.306, 4.798, 6.859], [8.88, 7.032, 0.569]], "Si": [[6.582, 3.643, 3.375], [6.565, 2.284, 8.585], [5.398, 2.623, 0.768], [4.605, 7.264, 0.596], [4.828, 6.212, 3.472], [0.498, 0.243, 6.785], [10.414, 5.56, 6.012], [0.848, 10.044, 0.263], [9.636, 4.316, 3.445], [0.619, 1.611, 3.913], [10.172, 6.457, 1.362], [4.822, 2.314, 5.76], [1.808, 7.277, 9.941], [8.871, 4.342, 8.323], [1.374, 7.767, 6.917]], "Ta": [[7.585, 7.254, 9.732], [8.571, 8.598, 6.421], [5.689, 10.186, 10.248], [3.099, 5.274, 5.868], [0.657, 2.253, 9.488], [2.345, 2.092, 1.288], [0.08, 9.17, 3.285], [5.676, 7.532, 6.482]]}}, "run_times": ["a learned potential's quench at 7 K/ps in LAMMPS, 4 melts to a run, 4 runs (401 atoms): 3,547 to 3,625 s each on 4 vCPUs (AMD EPYC).", "a learned potential's quench of 6 small cells in LAMMPS (79 atoms): 180 s on 4 vCPUs (AMD EPYC).", "r²SCAN relaxation, 6 runs (77 to 79 atoms): 29 to 68 s each on 16 vCPUs (AMD EPYC, Intel Xeon).", "r²SCAN single point, 6 runs (77 to 79 atoms): 5 to 9 s each on 16 vCPUs (AMD EPYC, Intel Xeon).", "HSE06 single point, 6 runs (77 to 79 atoms): 16 to 26 s each on 16 vCPUs (AMD EPYC, Intel Xeon)."]}